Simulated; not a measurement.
{"material": "Fm-3m Ni(110) on Pnma LaYO₃(100)", "family": "metals on semiconductors and insulators", "design": {"substrate": "LaYO3", "film": "Ni", "fit": 1}, "method": "One abrupt interface between two stoichiometric slabs in vacuum, at 0 K, with the film strained to the substrate. Indices are on the axes of each space group's standard setting. Each crystal was relaxed beforehand in r²SCAN+rVV10 in VASP. The learned potential PET-MAD ranked its faces and endings, and with D3 chose the arrangement, and but for magnetic metals and some other magnets set the film's thinning and inner displacements and each slab's far face, which DFT holds as they are. r²SCAN+rVV10 in our DFT code (PAW, 480 eV, dipole correction) relaxed up to 6 Å on each side of the interface, and the same atoms of each slab alone, for up to three pairs of endings. The values are those of the pair with the highest work of separation less the cost of its two cuts, which is the potential's less what the bare slabs gain in DFT. Band edges are those of the unstrained bulk crystals in HSE06, plus any spin–orbit shift from r²SCAN in VASP, lined up by the atoms' potentials in each slab's middle, and followed to the interface along any field there.", "check_against_measurements": {"summary": "The barriers were compared with published measurements on 249 pairs, whatever face was measured and with a pair's two barriers related by its measured gap, and were 0.45 eV off for electrons and 0.53 for holes (root mean square), with the largest misses on wide gaps. Their differences between two substrates under one metal beat predicting none, though for electrons only narrowly without the gaps of over 5 eV, but those between two metals on one substrate didn't: they were 0.44 eV off against 0.38, though 70% of those measured at 0.2 eV or more had the right sign. The works were compared with those of 62 pairs, mostly from liquid drops on ceramics or glass and then raised by 28% (the median by which the solid metals' calculated surface energies exceed their liquids' measured surface tensions), and were 0.76 J/m² too high on average, most of all on nitrides, SiC and diamond, and their differences were worse than predicting none (1.04 against 0.54 J/m²). The dipole is unchecked. Where two metals' barriers were calculated to differ by 0.65 eV or more, the measured difference was typically a third of that, so a ranking of metals is the calculation's, and may not hold in real contacts. The 25 electron barriers that were calculated at 0.6 eV or less, with 1.5 eV or more for holes, were 0.5 eV too low on average. About a fifth of the library was added after this comparison: most of its magnets, ordered alloys and semimetals, every crystal of over 24 atoms, and those with Pr, Nd or a noble gas. Eleven electron barriers with those metals, seven of them Cr's, were then 0.77 eV off, or 0.43 without Cr on BN, which was 2.2 eV too low. Three more were stopped unfinished.", "properties": {"electron barrier": {"bar": "missed, with an error in a change of substrate of 0.63 eV, against a bar of 0.40 and 1.31 for predicting no change", "least_change_taken_as_resolved": "0.65 eV"}, "hole barrier": {"bar": "missed, with an error in a change of substrate of 0.80 eV, against a bar of 0.40 and 1.71 for predicting no change", "least_change_taken_as_resolved": "0.8 eV"}}, "failed": {"a barrier's change between two metals on one substrate": "an error of 0.44 eV, against a bar of 0.40 and 0.38 for predicting no change", "work of separation": "an error in a change of 1.04 J/m², against a bar of 0.45 and 0.54 for predicting no change"}}, "known_limit": "Against measurements of liquid metals on crystals with a gap, this method's works of separation did worse than predicting no change. They are those of ideal, clean faces, and can be many times the measured ones, above all on diamond, SiC and nitrides.", "warnings": ["Nothing tests how far the two crystals would react in time, or whether this interface could be grown. Other faces, endings or oxygen contents can give very different values."], "substrate": {"formula": "LaYO3", "space_group": "Pnma", "lattice_lengths_A": [6.075, 8.487, 5.868], "face": "(100)", "cells_in_the_ending": 1, "outer_planes_before_relaxing": "O₂, LaO at 0.8 Å, Y₂ at 1.2 Å, LaO at 1.5 Å", "on_the_relaxed_bare_face": "each element's outermost atom lies at a depth of 0.0 Å for O, 0.6 Å for La and 0.8 Å for Y", "hse06_gap_eV": 6.36, "r2scan_rvv10_gap_without_spin_orbit_coupling_eV": 4.99, "spin_orbit_coupling_included": true, "bare_ionisation_energy_eV": 6.52, "bare_electron_affinity_eV": 0.17}, "film": {"formula": "Ni", "space_group": "Fm-3m", "lattice_lengths_A": [3.469, 3.469, 3.469], "face": "(110)", "cells_in_the_ending": 1, "outer_planes_before_relaxing": "Ni, Ni at 1.2 Å, Ni at 2.5 Å", "note": "The lattice lengths are the unstrained crystal's, and the bare levels the strained film's.", "bare_work_function_eV": 4.33}, "fit": "6 cells of Ni(110) on 1 of LaYO₃(100), with [1-1-1] along [001], in 49.8 Å² and 120 atoms; the film is strained by −0.1% and −2.3% in the plane and +1.4% along its normal", "values": {"electron_barrier_eV": 2.74, "hole_barrier_eV": 3.62, "work_of_separation_J_per_m2": 2.16, "shortest_distance_across_A": 1.92, "interface_dipole_eV": 1.43}, "standard_errors": {}, "definitions": {"electron_barrier_eV": "The substrate's conduction edge less the Fermi level.", "hole_barrier_eV": "The Fermi level less the substrate's valence edge.", "work_of_separation_J_per_m2": "The energy to part the interface into two relaxed slabs, with the film still strained.", "shortest_distance_across_A": "The shortest distance between an atom of the substrate and one of the film.", "interface_dipole_eV": "How far joining raises the film's levels against the substrate's, from where a common vacuum level puts them."}, "search": ["the learned potential PET-MAD, with D3's dispersion, relaxed 32 placings, and has a work of separation of 2.39 J/m² for this one", "LaYO₃ ends, before relaxing and in one cell of its face, in O₂, LaO at 0.8 Å, Y₂ at 1.2 Å, LaO at 1.5 Å", "in the search, ferromagnetic Ni kept its bulk's structure throughout"], "other_endings": [], "bonding": "shortest distance across 1.92 Å (Ni–O, the film's atom first); contacts within 1.17 times their covalent radii and 0.7 Å of both atoms' shortest: Ni–O 10.0 per nm² at 1.92–2.01 Å, Ni–Y 8.0 per nm² at 3.12–3.54 Å, Ni–La 4.0 per nm² at 3.35–3.57 Å", "structure": {"cell_A": [[5.868, 0.0, 0.0], [0.0, 8.487, 0.0], [0.0, 0.0, 43.2]], "symbols": "O O O La Y Y La O O O O O O La Y Y La O O O O O O La Y Y La O O O O O O La Y Y La O O O O O O La Y Y La O O O O O O La Y Y La O O O Ni Ni Ni Ni Ni Ni Ni Ni Ni Ni Ni Ni Ni Ni Ni Ni Ni Ni Ni Ni Ni Ni Ni Ni Ni Ni Ni Ni Ni Ni Ni Ni Ni Ni Ni Ni Ni Ni Ni Ni Ni Ni Ni Ni Ni Ni Ni Ni Ni Ni Ni Ni Ni Ni Ni Ni Ni Ni Ni Ni", "substrate_atoms": 60, "positions_from_the_learned_potential_A": [[5.12, 4.11, 6.86], [5.12, 0.13, 6.86], [2.28, 2.12, 7.32], [5.82, 6.36, 7.51], [3.1, 0.1, 7.72], [3.1, 4.14, 7.72], [0.06, 2.12, 7.81], [3.57, 6.36, 7.93], [1.27, 4.88, 8.88], [1.27, 7.86, 8.88], [4.01, 3.69, 9.59], [4.01, 0.55, 9.59], [0.77, 2.12, 10.27], [2.8, 6.37, 10.35], [0.03, 0.01, 10.67], [0.03, 4.23, 10.67], [3.02, 2.12, 11.03], [5.15, 6.37, 10.97], [1.81, 4.83, 11.88], [1.81, 7.9, 11.88], [4.74, 3.66, 12.56], [4.74, 0.59, 12.56], [2.17, 2.12, 13.37], [0.09, 6.37, 13.43], [2.93, 0.0, 13.73], [2.93, 4.24, 13.73], [5.77, 2.12, 14.04], [3.7, 6.37, 14.1], [1.13, 4.83, 14.91], [1.13, 7.9, 14.91], [4.06, 3.66, 15.59], [4.06, 0.59, 15.59], [0.76, 2.12, 16.41], [2.84, 6.37, 16.47], [0.0, 0.0, 16.77], [0.0, 4.24, 16.77], [3.03, 2.12, 17.07], [5.1, 6.37, 17.14], [1.81, 4.83, 17.95], [1.81, 7.9, 17.95], [4.74, 3.66, 18.63], [4.74, 0.59, 18.63], [2.23, 2.12, 19.53], [0.11, 6.37, 19.55], [2.95, 8.47, 19.8], [2.95, 4.26, 19.79], [5.76, 2.12, 20.11], [3.72, 6.37, 20.21], [1.18, 4.87, 21.06], [1.17, 7.87, 21.06], [4.19, 3.7, 21.59], [4.2, 0.56, 21.58], [0.67, 2.12, 22.37], [2.88, 6.35, 22.54], [0.02, 0.02, 22.91], [0.02, 4.25, 22.89], [2.93, 2.14, 22.88], [5.17, 6.36, 23.22], [2.16, 4.35, 23.74], [2.23, 8.35, 23.7], [1.38, 1.22, 36.34], [5.29, 1.92, 35.1], [1.38, 1.22, 33.86], [1.38, 7.58, 32.62], [1.38, 1.22, 31.37], [5.29, 1.92, 30.13], [1.38, 1.22, 28.89], [5.29, 1.92, 27.64], [1.38, 1.22, 26.4], [5.29, 1.92, 25.16], [1.38, 5.46, 36.34], [5.29, 6.17, 35.1], [1.38, 5.46, 33.86], [1.38, 3.34, 32.62], [1.38, 5.46, 31.37], [5.29, 6.17, 30.13], [1.38, 5.46, 28.89], [5.29, 6.17, 27.64], [1.38, 5.46, 26.4], [5.29, 6.17, 25.16], [3.33, 2.63, 36.34], [1.38, 3.34, 35.1], [3.33, 2.63, 33.86], [3.33, 0.51, 32.62], [3.33, 2.63, 31.37], [1.38, 3.34, 30.13], [3.33, 2.63, 28.89], [1.38, 3.34, 27.64], [3.33, 2.63, 26.4], [1.38, 3.34, 25.16], [3.33, 6.88, 36.34], [1.38, 7.58, 35.1], [3.33, 6.88, 33.86], [3.33, 4.75, 32.62], [3.33, 6.88, 31.37], [1.38, 7.58, 30.13], [3.33, 6.88, 28.89], [1.38, 7.58, 27.64], [3.33, 6.88, 26.4], [1.38, 7.58, 25.16], [5.29, 4.05, 36.34], [3.33, 4.75, 35.1], [5.29, 4.05, 33.86], [5.29, 1.92, 32.62], [5.29, 4.05, 31.37], [3.33, 4.75, 30.13], [5.29, 4.05, 28.89], [3.33, 4.75, 27.64], [5.29, 4.05, 26.4], [3.33, 4.75, 25.16], [5.29, 8.29, 36.34], [3.33, 0.51, 35.1], [5.29, 8.29, 33.86], [5.29, 6.17, 32.62], [5.29, 8.29, 31.37], [3.33, 0.51, 30.13], [5.29, 8.29, 28.89], [3.33, 0.51, 27.64], [5.29, 8.29, 26.4], [3.33, 0.51, 25.16]], "relaxed_positions_A": [[5.12, 4.11, 6.86], [5.12, 0.13, 6.86], [2.28, 2.12, 7.32], [5.82, 6.36, 7.51], [3.1, 0.1, 7.72], [3.1, 4.14, 7.72], [0.06, 2.12, 7.81], [3.57, 6.36, 7.93], [1.27, 4.88, 8.88], [1.27, 7.86, 8.88], [4.01, 3.69, 9.59], [4.01, 0.55, 9.59], [0.77, 2.12, 10.27], [2.8, 6.37, 10.35], [0.03, 0.01, 10.67], [0.03, 4.23, 10.67], [3.02, 2.12, 11.03], [5.15, 6.37, 10.97], [1.81, 4.83, 11.88], [1.81, 7.9, 11.88], [4.74, 3.66, 12.56], [4.74, 0.59, 12.56], [2.17, 2.12, 13.37], [0.09, 6.37, 13.43], [2.93, 0.0, 13.73], [2.93, 4.24, 13.73], [5.77, 2.12, 14.04], [3.7, 6.37, 14.1], [1.13, 4.83, 14.91], [1.13, 7.9, 14.91], [4.06, 3.66, 15.59], [4.06, 0.59, 15.59], [0.76, 2.12, 16.41], [2.84, 6.37, 16.47], [0.0, 0.0, 16.77], [0.0, 4.24, 16.77], [3.03, 2.12, 17.07], [5.1, 6.37, 17.14], [1.81, 4.83, 17.95], [1.81, 7.9, 17.95], [4.74, 3.66, 18.63], [4.74, 0.59, 18.63], [2.23, 2.12, 19.53], [0.1, 6.37, 19.55], [2.95, 8.48, 19.8], [2.95, 4.25, 19.79], [5.76, 2.11, 20.11], [3.7, 6.36, 20.19], [1.17, 4.85, 21.04], [1.15, 7.9, 21.03], [4.19, 3.7, 21.6], [4.2, 0.56, 21.59], [0.66, 2.12, 22.4], [2.89, 6.34, 22.53], [0.04, 0.01, 22.91], [0.04, 4.25, 22.88], [2.92, 2.13, 22.89], [5.2, 6.36, 23.13], [2.15, 4.33, 23.72], [2.2, 8.3, 23.69], [1.38, 1.22, 36.33], [5.29, 1.93, 35.09], [1.38, 1.22, 33.84], [1.38, 7.58, 32.6], [1.38, 1.22, 31.36], [5.29, 1.93, 30.12], [1.39, 1.22, 28.9], [5.29, 1.94, 27.67], [1.39, 1.24, 26.42], [5.29, 1.96, 25.26], [1.38, 5.46, 36.33], [5.29, 6.17, 35.09], [1.38, 5.46, 33.84], [1.38, 3.34, 32.6], [1.38, 5.46, 31.36], [5.29, 6.17, 30.13], [1.38, 5.46, 28.9], [5.29, 6.18, 27.62], [1.36, 5.5, 26.44], [5.25, 6.24, 25.11], [3.33, 2.63, 36.33], [1.38, 3.34, 35.09], [3.33, 2.63, 33.84], [3.33, 0.51, 32.6], [3.33, 2.63, 31.36], [1.38, 3.34, 30.13], [3.33, 2.63, 28.9], [1.37, 3.34, 27.66], [3.35, 2.6, 26.41], [1.38, 3.38, 25.3], [3.33, 6.88, 36.33], [1.38, 7.58, 35.09], [3.33, 6.88, 33.84], [3.33, 4.76, 32.6], [3.33, 6.88, 31.36], [1.38, 7.58, 30.14], [3.34, 6.87, 28.9], [1.38, 7.59, 27.67], [3.35, 6.84, 26.45], [1.43, 7.59, 25.31], [5.29, 4.05, 36.33], [3.33, 4.76, 35.09], [5.29, 4.05, 33.84], [5.29, 1.93, 32.6], [5.29, 4.05, 31.36], [3.34, 4.75, 30.13], [5.28, 4.06, 28.88], [3.34, 4.75, 27.65], [5.27, 4.09, 26.36], [3.31, 4.72, 25.22], [5.29, 8.29, 36.33], [3.33, 0.51, 35.09], [5.29, 8.29, 33.84], [5.29, 6.17, 32.6], [5.29, 8.29, 31.36], [3.34, 0.51, 30.13], [5.3, 8.29, 28.89], [3.35, 0.5, 27.64], [5.31, 8.31, 26.39], [3.37, 0.43, 25.2]], "largest_force_eV_per_A": 0.074}, "run_times": ["structure search with the learned potential PET-MAD and D3 (120 atoms): 241 s on 16 vCPUs (AMD EPYC).", "r²SCAN+rVV10 potentials and edges of a bulk crystal in our DFT code (20 atoms): 8 s on 16 vCPUs (AMD EPYC).", "HSE06 band edges of a bulk crystal in our DFT code (20 atoms): 29 s on 60 vCPUs (AMD EPYC).", "r²SCAN+rVV10 relaxation of a slab in our DFT code, 3 runs (60 to 120 atoms): 67 to 3,874 s each on 16 vCPUs (AMD EPYC, Intel Xeon).", "r²SCAN+rVV10 single point of a slab in our DFT code (120 atoms): 1,142 s on 60 vCPUs (Intel Xeon).", "r²SCAN+rVV10 single point of a slab in our DFT code, 2 runs (60 atoms): 47 to 783 s each on 16 vCPUs (AMD EPYC, Intel Xeon)."]}